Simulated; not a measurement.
{"series": "Local modes of P_Si–O_i(-1) across hosts", "what_changes": "the host", "about": "These values are gathered from the members' own records, and the series may have further members that aren't given here. A pair of members is compared in the methods that have both. The methods disagree on it if two put it in opposite orders, each by more than any stated margin, and it's otherwise too close to tell if one is within that margin. Signs are counted likewise. A percentage is null where the mean size is within the margin. Agreement between methods doesn't show that they're right.", "quantities": [{"quantity": "the harmonic wavenumber of the highest local vibrational mode of the defect's light atoms and their neighbours, in cm⁻¹", "methods_and_checks": ["Plane-wave PAW DFT in VASP, by finite displacements, in cells of 64 to 224 sites. Each method relaxes the defect itself, on one fixed lattice. A mode counts as local only outside the host's phonon bands, so a defect with none may still vibrate faster than one whose mode lies in a gap between them. Another method's value is for the mode that is highest in r²SCAN, though it may not be that method's own highest. It's r²SCAN's value times their ratio, which may be from a smaller cell or fewer k-points. A small v is a vacancy. For modes of heavier atoms, r²SCAN passed a check against 45 measured lines in semiconductors, with none in an oxide. It found no mode for one. Its harmonic values of the rest were 2.0% off on average and 9% at worst, and its changes between defects in one host were 8% off, with the right sign in 269 of the 270 that were over 3%. HSE06 was about 2% off, and PBEsol and RPBE 3 to 4% too low."], "members": [{"member": "4H-SiC", "note": "In r²SCAN it lies in the gap between the host's phonon bands, from 627 to 740 cm⁻¹. It's mostly a motion of the atoms about the light ones.", "r²SCAN": 700.0, "HSE06": 711.0, "PBEsol": 697.0, "RPBE": 702.0}, {"member": "β-Si₃N₄", "note": "In r²SCAN it lies 5% above the host's phonon bands, but so near them that the longest longitudinal optical waves, which the cell lacks, may reach it. The light atom with the largest share is O (60%), which is nearest to P at 1.49 Å and N at 2.48 Å. The defect has another mode, which lies higher and above the bands, but has no value here.", "r²SCAN": 1179.0, "HSE06": 1195.0, "PBEsol": 1138.0, "RPBE": 1140.0}], "agreement": {"margin": 10.0, "all methods": {"on_each_member's_sign": {"agree": 2, "disagree": 0}, "on_each_pair's_order": {"agree": 1, "disagree": 0}}, "HSE06 against r²SCAN": {"on_each_member's_sign": {"agree": 2, "disagree": 0}, "on_each_pair's_order": {"agree": 1, "disagree": 0}, "mean_difference": 13.5, "mean_absolute_difference_as_percent_of_the_mean_size": 1.4, "mean_absolute_difference_in_changes_between_members_as_percent_of_their_mean_size": 1.0}, "PBEsol against r²SCAN": {"on_each_member's_sign": {"agree": 2, "disagree": 0}, "on_each_pair's_order": {"agree": 1, "disagree": 0}, "mean_difference": -22.0, "mean_absolute_difference_as_percent_of_the_mean_size": 2.3, "mean_absolute_difference_in_changes_between_members_as_percent_of_their_mean_size": 7.9}, "RPBE against r²SCAN": {"on_each_member's_sign": {"agree": 2, "disagree": 0}, "on_each_pair's_order": {"agree": 1, "disagree": 0}, "mean_difference": -18.5, "mean_absolute_difference_as_percent_of_the_mean_size": 2.2, "mean_absolute_difference_in_changes_between_members_as_percent_of_their_mean_size": 8.6}}}]}